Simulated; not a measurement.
{"material": "Fm-3m LaAs(100) on Fm-3m BaO(100)", "family": "junctions of semiconductors and insulators", "design": {"substrate": "BaO", "film": "LaAs", "fit": 1}, "method": "Our DFT code. r²SCAN+rVV10 with PAW at 480 eV and a dipole correction, on two stoichiometric slabs that meet at one interface, in vacuum. A metal's slab is about 12 Å thick, and another's about 18 to 22 Å, or less in the densest crystals. The learned potential PET-MAD, with D3, thins the strained film, relaxes each slab's far face, and searches the placings of a few stored endings. It moves a magnetic metal, and some other magnets, only as a whole, and those thin as a usual metal does. For up to three pairs of endings, DFT then relaxes up to 6 Å on each side of the interface, with the rest of the film rigid, and the same atoms of each slab alone. The values are those of the pair with the highest work of separation less the cost of its two cuts, which is the potential's less what the bare slabs gain in DFT. Band edges are the unstrained bulk crystals' in HSE06, plus spin–orbit shifts from r²SCAN in VASP where an element is as heavy as Cu (in a magnet, only with Se, Br, Te or I). They are lined up by the atoms' potentials in each slab's middle, and followed to the interface along any field there. Where a metal's carriers enter r²SCAN's own bands, they are read just behind the relaxed atoms. The crystals were relaxed once beforehand in VASP's r²SCAN+rVV10, and PET-MAD ranked their faces.", "check_against_measurements": {"summary": "The valence offsets were compared with published measurements on 103 pairs, whatever face was measured, and the conduction offsets on 40, many of them derived from measured gaps. They were 0.91 and 0.93 eV off (root mean square). Half of the valence offsets were within 0.38 eV, but 19 missed by over 1 eV, and the worst by 3.9 eV. Sorted afterwards, those with a face that is said to be made neutral by a partly filled plane, or with a warning of a field, did no better than predicting no change, and those with a gap of over 6 eV were about 1.2 eV off. The work and the dipole are unchecked. About a fifth of the library was added after this comparison: most of its magnets, ordered alloys and semimetals, every crystal of over 24 atoms, and those with Pr, Nd or a noble gas.", "properties": {"valence offset": {"bar": "missed, with a mean error in a change of 0.92 eV, against a bar of 0.35 and 1.76 for predicting no change", "least_change_taken_as_resolved": "0.95 eV"}, "conduction offset": {"bar": "missed, with a mean error in a change of 0.70 eV, against a bar of 0.35 and 1.42 for predicting no change", "least_change_taken_as_resolved": "0.95 eV"}}}, "known_limit": "Our DFT code often warns that a k-mesh, which is shifted off Γ, lacks the crystal's symmetry. For 107 bulk crystals with that warning, the HSE06 gaps were within 0.1 eV of VASP's. Its effect on the slabs is untested.", "no_result": "LaAs has no gap in HSE06 with spin–orbit coupling.", "run_times": ["structure search with the learned potential PET-MAD and D3 (134 atoms): 174 s on 16 vCPUs (AMD EPYC).", "r²SCAN+rVV10 potentials and edges of a bulk crystal in our DFT code, 2 runs (2 atoms): 4 to 5 s each on 16 vCPUs (AMD EPYC).", "HSE06 band edges of a bulk crystal in our DFT code, 2 runs (2 atoms): 5 s each on 16 vCPUs (AMD EPYC)."]}